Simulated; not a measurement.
{"formula": "Rb2CmO3", "space_group": "C2/m", "property": "Bader charges", "method": {"name": "r²SCAN, with Bader's analysis of the density", "program": "our DFT code", "known_error": "In our tests on over 100 crystals, our DFT code's and VASP's mean charges of an element differed by 0.01 e in the median, and by about 0.3 e at most, in perchlorates, where our DFT code's match a calculation with all the electrons."}, "notes": ["A Bader charge is not an oxidation state: in a salt it's usually smaller, and in an alloy it also counts how the atoms share the space.", "Our own script averages the atoms' charges, and gives any maximum of the density on a bond between two like atoms of a non-metal or metalloid to those atoms.", "Electrons between the atoms, as in an electride, count as an atom's unless the density has a maximum there.", "The values leave out spin–orbit coupling.", "The remaining notes are on the crystal's structure and ground state.", "Nearly all the compounds of Cm from which the hull is built are copies of like elements' compounds, so a missing competing phase is likelier than usual.", "A partly filled 5f shell has several states in r²SCAN, and a calculation can end in one that is up to 0.1 eV per atom above the lowest, with another gap and another ranking of the magnetic orders.", "The ground state's moments on curium are the spins alone, without the orbital moments that spin–orbit coupling brings. The real moments on curium, and their order, may be quite different, or they may vanish.", "r²SCAN can choose the wrong magnetic order in a metal."], "caution": "The crystal's structure or ground state is in some doubt; see the notes after the results.", "structure": {"cell": {"a": 6.321, "b": 10.907, "c": 6.92, "beta": 108.16}, "sites": [["Rb", "2a", 0, 0, 0], ["Rb", "2d", 0, 0.5, 0.5], ["Rb", "4g", 0, 0.3448, 0], ["Cm", "4h", 0, 0.1672, 0.5], ["O", "4i", 0.1673, 0, 0.6858], ["O", "8j", 0.2347, 0.1992, 0.3104]], "relaxed_in": "r²SCAN", "starting_structure": "a guess, made by putting other elements into another crystal's structure, with its cell estimated from like compounds, by learned potentials and a fit to DFT's volumes"}, "values": {"mean_charges_e": {"Rb": 0.81, "Cm": 2.18, "O": -1.27}, "mean_basin_volumes_Å3": {"Rb": 24.2, "Cm": 16.8, "O": 16.1}}, "ground_state": {"method": "r²SCAN", "program": "our DFT code", "energy_above_hull_meV_per_atom": 8, "magnetic_order": "ferromagnetic"}, "notes_on_the_results": {"notes": ["The remaining notes are on the crystal's structure and ground state.", "r²SCAN puts the filled 5f levels of curium too high and the empty ones too low, which can close a gap, and then makes its magnetic order unreliable. Such salts are usually insulators, so the real crystal may well have a gap."]}, "run_times": {"this_property": ["Our DFT code, r²SCAN single point with Bader charges (12 atoms, 450 k-points, spin-polarised): 2.2 min on 16 vCPUs (Intel Xeon)."]}}